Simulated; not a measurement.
{"reaction": "Ta(CH3O)5 + O → Ta(CH3O)4(HCHO) + OH", "what": "Abstraction in the gas: O takes H from C.", "about": "One reaction of two uncharged molecules in the gas. The first is a precursor for atomic layer or chemical vapour deposition, a fragment of one or the product of its earlier exchanges, and the other a co-reactant, etchant, by-product or radical that it may meet. Such reactions run where doses overlap, and are only analogues of those on a surface. The reaction was listed by rule, so the same pair may react faster in another way, and its molecules may never have been made. Each is taken as a monomer, though some, such as BH3 and many of Al's, dimerise. Formulas show which atoms are joined, and no multiple bonds.", "method": {"program": "PySCF 2.15.1, in Gaussian basis sets with density fitting. Elements beyond Kr have scalar-relativistic core potentials, and lighter ones no relativity.", "search": "The learned potential OrbMol-v2 searched each molecule's shapes, conformers and spins. It sought the path from random guesses with the bonds half made, and by drawing the free molecules together, and followed each saddle down on both sides. Isomers of one complex are taken to interconvert freely.", "structures": "The lowest few forms of each molecule and the lowest path's saddles were relaxed in ωB97X-D3(BJ), in def2-TZVP with def2-SVP on C and H. So were that path's intermediates, and the reactants' complex and the deepest one where the potential binds them by over 34 kJ/mol, in one whole spin. That functional also gave the harmonic vibrations (by finite differences), the dipoles, the Mayer bond orders and the Hirshfeld charges, whose free atoms are spherical, spin-restricted Hartree–Fock ones.", "energies": "Single points on those structures in def2-TZVPD, with no counterpoise correction. ωB97M-V is the main method, and each molecule has the spin that is lowest in it. Open shells are unrestricted, and so is a singlet saddle, pair's complex or molecule with a partly filled d shell, where ωB97X-D3(BJ) finds that lower. Those states were tested for stability only in that functional, from which the others start. The d⁰ molecules of Cr, Ru and Os were tested too, unless a doubt says otherwise, but are taken as open shells only where all four functionals prefer that by 8 kJ/mol or more, since exact exchange favours it. Other singlet molecules are restricted and untested. r²SCAN has no exact exchange, and usually puts barriers too low. Spin–orbit coupling is left out, but for the levels of free O, OH and halogen atoms, which are from separate first-order PBE0 runs in our DFT code.", "thermal_terms": "Ideal gases at 1 bar, of rigid rotors with unscaled harmonic vibrations, each in one conformer. The entropy of modes under about 100 cm⁻¹ is damped by Grimme's formula. All the methods share these terms.", "rates": "Transition-state theory from the free reactants over each saddle, with Eckart's tunnelling. That is in series with their meeting, as hard spheres 5 Å across, and with the products' parting, by detailed balance with such a meeting (or for a single product, with its falling apart at kT/h). They're forward rates, in the limit of high pressure, with any complex in a steady state. An error of 10 kJ/mol changes one eightfold at 300 °C. The shared entropies' error can be tenfold too, and isn't in the spread."}, "known_errors": ["Against measurements on small molecules, ωB97M-V missed three of our five marks. Its reaction enthalpies are off by 7 kJ/mol on average (8%) in 27 cases with no transition metal, which passed, and by 20 (24%) in 14 with one, which missed. Its 16 rates of abstraction are off threefold on average, which passed. Its 12 other rates are off twentyfold, and their changes between like cases by 106%, which missed. The worst are its only two of transition metals: Ti(NMe2)4 with NH3 is ten million times too slow, for no known reason, and Fe(CO)4 with H2, which changes spin, 20,000 times too fast. Its 20 activation energies are off by 7 kJ/mol (42%), which missed. In that order CCSD(T), which lacks that Ti case, is off by 6%, 16%, elevenfold, eightfold and 21%. Four more cases have no calculated rate. Nearly all the rates are of silanes and germanes, and none is of Mo, W, Ru, Rh or Ir, nor of an exchange between centres, a silylation, an addition to an oxo or a transfer of O.", "In 47 random cases with a rate, most of them small, a separate search from other random starts gave one over ten times higher in 1 (2%), by 300,000 times, and over ten times lower in 2.", "DFT refines only the potential's lowest saddle for a stage, unless that fails. "], "molecules": {"Ta(CH3O)5": {"spin": "singlet", "reacting_bonds": ["C–H 1.10 Å, order 0.96"], "charges_e": ["Ta +0.87", "C -0.03"], "dipole_D": 1.15, "symmetry_number": 1}, "O": {"spin": "triplet", "dipole_D": 0.0, "symmetry_number": 1}, "Ta(CH3O)4(HCHO)": {"spin": "doublet", "charges_e": ["Ta +0.88"], "dipole_D": 0.64, "symmetry_number": 1}, "OH": {"spin": "doublet", "reacting_bonds": ["O–H 0.98 Å, order 0.99"], "charges_e": ["O -0.17"], "dipole_D": 1.75, "symmetry_number": 1}}, "reaction_enthalpy_at_298_K_kJ_mol": {"ωB97M-V": -39.0, "PW6B95-D3(BJ)": -41.6, "PBE0-D3(BJ)": -47.4, "r²SCAN-D4": -65.1, "range": "26.1 kJ/mol, 54% of their mean size", "signs": "agree"}, "of_which_zero_point_kJ_mol": -16.1, "reaction_entropy_at_298_K_J_mol_K": 30.1, "ωB97M-V_reaction_free_energy_at_1_bar_kJ_mol": {"100 °C": -50.3, "200 °C": -53.6, "300 °C": -57.0, "400 °C": -60.5}, "paths": [{"whole_spin": "triplet", "tries": 224, "path": "The lowest found. A lower one may exist.", "stages": [{"saddle_between": "the reactants' complex and the products' complex, by descents in DFT", "imaginary_mode_cm-1": "1039i", "enthalpy_over_the_free_reactants_at_298_K_kJ_mol": {"ωB97M-V": -38.6, "PW6B95-D3(BJ)": -59.8, "PBE0-D3(BJ)": -62.0, "r²SCAN-D4": -111.2, "range": "72.6 kJ/mol, 107% of their mean size", "signs": "agree"}, "of_which_zero_point_kJ_mol": -8.5, "entropy_at_298_K_J_mol_K": -139.6, "parting": ["C–H 1.20 Å, order 0.72"], "forming": ["O–H 1.43 Å, order 0.27"], "other_bonds_between_the_two": ["Ta–O 2.11 Å, order 0.65", "O–O 2.15 Å, order 0.35"], "charge_on_the_first_reactants_atoms_e": 0.17, "spin_on_them": 0.94, "structure_Å": "Ta 0.00 0.00 0.00; C -1.49 2.49 -0.02; H -1.12 3.39 0.51; H -1.90 1.77 0.85; H -2.36 2.71 -0.65; O -0.50 1.79 -0.66; C 2.95 0.94 -0.29; H 2.98 1.72 -1.07; H 2.91 1.44 0.70; H 3.86 0.33 -0.35; O 1.82 0.12 -0.48; C 0.61 0.52 3.10; H 1.67 0.66 3.36; H 0.38 -0.56 3.15; H -0.01 1.07 3.82; O 0.42 1.03 1.81; C -0.95 -2.65 1.31; H -0.42 -3.50 1.78; H -1.70 -2.27 2.03; H -1.48 -3.02 0.41; O -0.04 -1.65 0.96; C -1.48 -0.40 -2.70; H -2.50 -0.82 -2.74; H -1.53 0.70 -2.77; H -0.91 -0.79 -3.56; O -0.85 -0.79 -1.51; O -1.60 0.46 1.31"}], "lowest_complexes_found": [{"what": "the products' complex", "enthalpy_over_the_free_reactants_at_298_K_kJ_mol": {"ωB97M-V": -139.8, "PW6B95-D3(BJ)": -152.4, "PBE0-D3(BJ)": -154.8, "r²SCAN-D4": -199.5, "range": "59.7 kJ/mol, 37% of their mean size", "signs": "agree"}, "entropy_at_298_K_J_mol_K": -124.2, "parting": ["C–H 2.54 Å, order 0.05"], "forming": ["O–H 0.97 Å, order 0.93"], "other_bonds_between_the_two": ["Ta–O 1.94 Å, order 1.14"], "charge_on_the_first_reactants_atoms_e": 0.36, "spin_on_them": 1.99}, {"what": "the reactants' complex", "enthalpy_over_the_free_reactants_at_298_K_kJ_mol": {"ωB97M-V": -61.5, "PW6B95-D3(BJ)": -77.0, "PBE0-D3(BJ)": -75.5, "r²SCAN-D4": -117.4, "range": "55.9 kJ/mol, 67% of their mean size", "signs": "agree"}, "entropy_at_298_K_J_mol_K": -111.2, "parting": ["C–H 1.10 Å, order 0.97"], "forming": ["O–H 2.80 Å, order 0.00"], "other_bonds_between_the_two": ["Ta–O 2.07 Å, order 0.71", "O–O 2.17 Å, order 0.32"], "charge_on_the_first_reactants_atoms_e": 0.14, "spin_on_them": 0.75}]}], "rates": {"°C": [100, 200, 300, 400], "log10_rate_constant_cm3_per_molecule_and_s": {"ωB97M-V": [-9.3, -9.5, -9.9, -10.2], "PW6B95-D3(BJ)": [-9.2, -9.2, -9.2, -9.2], "PBE0-D3(BJ)": [-9.2, -9.2, -9.2, -9.2], "r²SCAN-D4": [-9.2, -9.2, -9.2, -9.1], "range": [0.1, 0.3, 0.7, 1.1]}, "ωB97M-V_log10_chance_per_collision": [0.0, -0.3, -0.8, -1.1], "ωB97M-V_limited_at_300_°C_by": "a saddle", "ωB97M-V_tunnelling_factor_at_the_highest_saddle": [1.0, 1.0, 1.0, 1.0]}, "doubts": ["Some of these results are doubtful; see the notes after them."], "notes_on_the_results": {"doubts": ["Its highest saddle lies below the free reactants in electronic energy, where transition-state theory overstates the rate. No barrier was sought on the way into the complex before it."]}, "run_times": ["search over shapes, conformers and spins, with the learned potential OrbMol-v2, 2 runs (25 to 26 atoms): 161 to 218 s each on 16 vCPUs (AMD EPYC).", "ωB97X-D3(BJ) relaxations and vibrations, and single points in four functionals, in PySCF, 2 runs (25 to 26 atoms): 2,160 to 6,049 s each on 16 vCPUs (AMD EPYC).", "ωB97X-D3(BJ) relaxations and vibrations, and single points in four functionals, in PySCF, 2 runs (1 to 2 atoms): 5 to 7 s each on 4 vCPUs (AMD EPYC).", "search over shapes, conformers and spins, with the learned potential OrbMol-v2 (2 atoms): 9 s on 4 vCPUs (Intel Xeon).", "search for a reaction's path, with the learned potential OrbMol-v2, 2 runs (27 atoms): 1,450 to 1,570 s each on 16 vCPUs (AMD EPYC).", "ωB97X-D3(BJ) saddle search and vibrations, and single points in four functionals, in PySCF (27 atoms): 12,285 s on 16 vCPUs (AMD EPYC).", "ωB97X-D3(BJ) relaxation of a complex, its vibrations, and single points in four functionals, in PySCF, 2 runs (27 atoms): 5,183 to 5,679 s each on 16 vCPUs (AMD EPYC)."]}